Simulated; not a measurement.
{"reaction": "Rh(C2H4)2(acac) + Al(CH3)3 → Rh(C2H4)2(CH3) + Al(acac)(CH3)2", "what": "Exchange of ligands in the gas: acac on Rh changes places with CH3 on the Al of Al(CH3)3.", "abbreviations": {"acac": "acetylacetonate, C5H7O2"}, "about": "One reaction of two uncharged molecules in the gas. The first is a precursor for atomic layer or chemical vapour deposition, a fragment of one or the product of its earlier exchanges, and the other a co-reactant, etchant, by-product or radical that it may meet. Such reactions run where doses overlap, and are only analogues of those on a surface. The reaction was listed by rule, so the same pair may react faster in another way, and its molecules may never have been made. Each is taken as a monomer, though some, such as BH3 and many of Al's, dimerise. Formulas show which atoms are joined, and no multiple bonds.", "method": {"program": "PySCF 2.15.1, in Gaussian basis sets with density fitting. Elements beyond Kr have scalar-relativistic core potentials, and lighter ones no relativity.", "search": "The learned potential OrbMol-v2 searched each molecule's shapes, conformers and spins. It sought the path from random guesses with the bonds half made, and by drawing the free molecules together, and followed each saddle down on both sides. Isomers of one complex are taken to interconvert freely.", "structures": "The lowest few forms of each molecule and the lowest path's saddles were relaxed in ωB97X-D3(BJ), in def2-TZVP with def2-SVP on C and H. So were that path's intermediates, and the reactants' complex and the deepest one where the potential binds them by over 34 kJ/mol, in one whole spin. That functional also gave the harmonic vibrations (by finite differences), the dipoles, the Mayer bond orders and the Hirshfeld charges, whose free atoms are spherical, spin-restricted Hartree–Fock ones.", "energies": "Single points on those structures in def2-TZVPD, with no counterpoise correction. ωB97M-V is the main method, and each molecule has the spin that is lowest in it. Open shells are unrestricted, and so is a singlet saddle, pair's complex or molecule with a partly filled d shell, where ωB97X-D3(BJ) finds that lower. Those states were tested for stability only in that functional, from which the others start. The d⁰ molecules of Cr, Ru and Os were tested too, unless a doubt says otherwise, but are taken as open shells only where all four functionals prefer that by 8 kJ/mol or more, since exact exchange favours it. Other singlet molecules are restricted and untested. r²SCAN has no exact exchange, and usually puts barriers too low. Spin–orbit coupling is left out, but for the levels of free O, OH and halogen atoms, which are from separate first-order PBE0 runs in our DFT code.", "thermal_terms": "Ideal gases at 1 bar, of rigid rotors with unscaled harmonic vibrations, each in one conformer. The entropy of modes under about 100 cm⁻¹ is damped by Grimme's formula. All the methods share these terms.", "rates": "Transition-state theory from the free reactants over each saddle, with Eckart's tunnelling. That is in series with their meeting, as hard spheres 5 Å across, and with the products' parting, by detailed balance with such a meeting (or for a single product, with its falling apart at kT/h). They're forward rates, in the limit of high pressure, with any complex in a steady state. An error of 10 kJ/mol changes one eightfold at 300 °C. The shared entropies' error can be tenfold too, and isn't in the spread."}, "known_errors": ["Against measurements on small molecules, ωB97M-V missed three of our five marks. Its reaction enthalpies are off by 7 kJ/mol on average (8%) in 27 cases with no transition metal, which passed, and by 20 (24%) in 14 with one, which missed. Its 16 rates of abstraction are off threefold on average, which passed. Its 12 other rates are off twentyfold, and their changes between like cases by 106%, which missed. The worst are its only two of transition metals: Ti(NMe2)4 with NH3 is ten million times too slow, for no known reason, and Fe(CO)4 with H2, which changes spin, 20,000 times too fast. Its 20 activation energies are off by 7 kJ/mol (42%), which missed. In that order CCSD(T), which lacks that Ti case, is off by 6%, 16%, elevenfold, eightfold and 21%. Four more cases have no calculated rate. Nearly all the rates are of silanes and germanes, and none is of Mo, W, Ru, Rh or Ir, nor of an exchange between centres, a silylation, an addition to an oxo or a transfer of O.", "In 47 random cases with a rate, most of them small, a separate search from other random starts gave one over ten times higher in 1 (2%), by 300,000 times, and over ten times lower in 2.", "DFT refines only the potential's lowest saddle for a stage, unless that fails. "], "molecules": {"Rh(C2H4)2(acac)": {"spin": "singlet", "reacting_bonds": ["Rh–O 2.05 Å, order 0.36; summed over that group's 2 donor atoms, 0.72"], "charges_e": ["Rh +0.36"], "dipole_D": 1.29, "symmetry_number": 2}, "Al(CH3)3": {"spin": "singlet", "reacting_bonds": ["Al–C 1.96 Å, order 1.05"], "dipole_D": 0.01, "symmetry_number": 6}, "Rh(C2H4)2(CH3)": {"spin": "singlet", "reacting_bonds": ["Rh–C 1.97 Å, order 1.10"], "charges_e": ["Rh +0.35"], "dipole_D": 0.88, "symmetry_number": 1}, "Al(acac)(CH3)2": {"spin": "singlet", "reacting_bonds": ["Al–O 1.85 Å, order 0.67; summed over that group's 2 donor atoms, 1.34"], "charges_e": ["Al +0.50"], "dipole_D": 4.59, "symmetry_number": 2}}, "reaction_enthalpy_at_298_K_kJ_mol": {"ωB97M-V": -83.7, "PW6B95-D3(BJ)": -91.1, "PBE0-D3(BJ)": -90.1, "r²SCAN-D4": -89.0, "range": "7.4 kJ/mol, 8% of their mean size", "signs": "agree"}, "of_which_zero_point_kJ_mol": 0.0, "reaction_entropy_at_298_K_J_mol_K": 8.2, "ωB97M-V_reaction_free_energy_at_1_bar_kJ_mol": {"100 °C": -87.5, "200 °C": -89.4, "300 °C": -91.5, "400 °C": -93.7}, "paths": [{"whole_spin": "singlet", "tries": 388, "path": "The lowest found. A lower one may exist.", "another_search": "Those tries were in two searches, of which the other found no path.", "stages": [{"no_saddle_in_DFT": "The potential has one between the reactants' complex and an intermediate with both the old and the new bonds. DFT converged no saddle from it.", "electronic_energy_of_the_potentials_saddle_over_the_free_reactants_kJ_mol": {"ωB97M-V": -72.5, "PW6B95-D3(BJ)": -73.7, "PBE0-D3(BJ)": -64.8, "r²SCAN-D4": -66.5, "range": "8.9 kJ/mol, 13% of their mean size", "signs": "agree"}}, {"saddle_between": "an intermediate with both the old and the new bonds and the products' complex, by descents on the potential, whose saddle is like this one", "imaginary_mode_cm-1": "70i", "enthalpy_over_the_free_reactants_at_298_K_kJ_mol": {"ωB97M-V": -73.9, "PW6B95-D3(BJ)": -81.1, "PBE0-D3(BJ)": -70.0, "r²SCAN-D4": -73.4, "range": "11.1 kJ/mol, 15% of their mean size", "signs": "agree"}, "of_which_zero_point_kJ_mol": 8.9, "entropy_at_298_K_J_mol_K": -204.4, "parting": ["Rh–O 2.09 Å, order 0.24", "Al–C 2.39 Å, order 0.30"], "forming": ["Rh–C 2.09 Å, order 0.81", "Al–O 1.87 Å, order 0.66; summed over that group's 2 donor atoms, 0.78"], "other_bonds_between_the_two": ["Rh–Al 2.62 Å, order 0.27"], "charge_on_the_first_reactants_atoms_e": 0.2, "structure_Å": "Rh 0.00 0.00 0.00; C -1.26 -1.10 -1.26; H -1.67 -0.44 -2.03; H -2.01 -1.66 -0.68; C 0.05 -1.60 -1.38; H 0.34 -2.53 -0.89; H 0.67 -1.32 -2.23; C -1.13 -0.67 1.75; H -2.14 -0.94 1.43; H -1.07 0.16 2.46; C -0.07 -1.53 1.59; H -0.22 -2.52 1.13; H 0.85 -1.41 2.17; C 0.81 2.59 3.21; H -0.29 2.47 3.20; H 1.18 2.58 4.24; H 1.03 3.57 2.75; C 1.43 1.52 2.35; O 0.97 1.43 1.17; C 2.46 0.72 2.88; H 2.73 0.86 3.92; C 3.16 -0.26 2.15; C 4.15 -1.16 2.85; H 5.14 -1.02 2.39; H 3.85 -2.20 2.68; H 4.21 -0.96 3.93; O 3.02 -0.47 0.90; Al 2.49 0.60 -0.53; C 0.46 1.27 -1.60; H 1.26 2.04 -1.62; H 0.41 0.81 -2.60; H -0.46 1.87 -1.43; C 3.42 2.33 -0.29; H 4.20 2.26 0.48; H 2.76 3.16 0.00; H 3.93 2.63 -1.22; C 3.16 -0.49 -2.03; H 2.96 -1.57 -1.91; H 2.77 -0.19 -3.01; H 4.26 -0.38 -2.07"}], "lowest_complexes_found": [{"what": "the products' complex", "enthalpy_over_the_free_reactants_at_298_K_kJ_mol": {"ωB97M-V": -144.9, "PW6B95-D3(BJ)": -145.4, "PBE0-D3(BJ)": -143.7, "r²SCAN-D4": -148.9, "range": "5.2 kJ/mol, 4% of their mean size", "signs": "agree"}, "entropy_at_298_K_J_mol_K": -189.6, "parting": ["Rh–O 2.38 Å, order 0.08", "Al–C 4.36 Å, order 0.00"], "forming": ["Rh–C 2.01 Å, order 1.06", "Al–O 1.85 Å, order 0.63; summed over that group's 2 donor atoms, 1.29"], "other_bonds_between_the_two": ["Rh–Al 2.73 Å, order 0.15", "Rh–C 2.55 Å, order 0.21"], "charge_on_the_first_reactants_atoms_e": 0.07}, {"what": "an intermediate with both the old and the new bonds", "enthalpy_over_the_free_reactants_at_298_K_kJ_mol": {"ωB97M-V": -71.9, "PW6B95-D3(BJ)": -76.5, "PBE0-D3(BJ)": -68.4, "r²SCAN-D4": -70.5, "range": "8.1 kJ/mol, 11% of their mean size", "signs": "agree"}, "entropy_at_298_K_J_mol_K": -190.4, "parting": ["Rh–O 2.09 Å, order 0.28", "Al–C 2.25 Å, order 0.44"], "forming": ["Rh–C 2.13 Å, order 0.70", "Al–O 1.84 Å, order 0.68"], "other_bonds_between_the_two": ["Rh–Al 2.69 Å, order 0.24"], "charge_on_the_first_reactants_atoms_e": 0.17}, {"what": "the reactants' complex", "enthalpy_over_the_free_reactants_at_298_K_kJ_mol": {"ωB97M-V": -70.0, "PW6B95-D3(BJ)": -65.7, "PBE0-D3(BJ)": -61.0, "r²SCAN-D4": -62.2, "range": "9.0 kJ/mol, 14% of their mean size", "signs": "agree"}, "entropy_at_298_K_J_mol_K": -171.6, "parting": ["Rh–O 2.09 Å, order 0.32; summed over that group's 2 donor atoms, 0.54", "Al–C 1.98 Å, order 1.02"], "forming": ["Rh–C 3.05 Å, order 0.07", "Al–O 1.98 Å, order 0.39"], "charge_on_the_first_reactants_atoms_e": 0.33}]}], "rates": {"°C": [100, 200, 300, 400], "log10_rate_constant_cm3_per_molecule_and_s": {"ωB97M-V": [-9.5, -9.5, -9.9, -10.6], "PW6B95-D3(BJ)": [-9.5, -9.5, -9.6, -10.1], "PBE0-D3(BJ)": [-9.5, -9.6, -10.2, -10.9], "r²SCAN-D4": [-9.5, -9.5, -10.0, -10.7], "range": [0.0, 0.1, 0.6, 0.8]}, "ωB97M-V_log10_chance_per_collision": [0.0, -0.1, -0.5, -1.2], "ωB97M-V_limited_at_300_°C_by": "a saddle", "ωB97M-V_tunnelling_factor_at_the_highest_saddle": [1.0, 1.0, 1.0, 1.0]}, "doubts": ["Some of these results are doubtful; see the notes after them."], "notes_on_the_results": {"doubts": ["A stage of the singlet path has no saddle in DFT, and its rate takes that stage to be no bottleneck.", "Only one of the two searches found the lowest saddle on the potential, which isn't the one here, and it found no other near it. So this pair's saddles are easily missed, and a far lower one may exist.", "Its highest saddle lies below the free reactants in electronic energy, where transition-state theory overstates the rate. No barrier was sought on the way into the complex before it."]}, "run_times": ["search over shapes, conformers and spins, with the learned potential OrbMol-v2 (27 atoms): 146 s on 16 vCPUs (AMD EPYC).", "ωB97X-D3(BJ) relaxations and vibrations, and single points in four functionals, in PySCF (27 atoms): 2,553 s on 16 vCPUs (Intel Xeon).", "search over shapes, conformers and spins, with the learned potential OrbMol-v2, 3 runs (13 to 23 atoms): 26 to 71 s each on 4 vCPUs (AMD EPYC, Intel Xeon).", "ωB97X-D3(BJ) relaxations and vibrations, and single points in four functionals, in PySCF (13 atoms): 320 s on 4 vCPUs (AMD EPYC).", "ωB97X-D3(BJ) relaxations and vibrations, and single points in four functionals, in PySCF, 2 runs (17 to 23 atoms): 1,003 to 1,598 s each on 8 vCPUs (AMD EPYC, Intel Xeon).", "search for a reaction's path, with the learned potential OrbMol-v2, 2 runs (40 atoms): 2,120 to 9,632 s each on 16 vCPUs (AMD EPYC, Intel Xeon).", "ωB97X-D3(BJ) relaxation of a complex, its vibrations, and single points in four functionals, in PySCF, 5 runs (40 atoms): 5,702 to 8,057 s each on 32 vCPUs (AMD EPYC).", "ωB97X-D3(BJ) saddle search and vibrations, and single points in four functionals, in PySCF, 2 runs (40 atoms): 5,283 to 19,956 s each on 32 vCPUs (AMD EPYC)."]}